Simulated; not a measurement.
{"formula": "La11Y5O24", "space_group": "C2", "property": "orbital make-up of the electronic states", "method": {"name": "r²SCAN, with Löwdin's projections of the states", "program": "our DFT code", "known_error": "In our tests on 61 crystals, our DFT code and VASP agreed within 0.05 eV on a centre and 1 point on a share nine times in ten, but another choice of orbitals often changes a share by 10 to 60% of itself, and typically moves a centre by 0.1 eV, or by 0.3 for an early metal's d and 0.7 for a metal's p."}, "notes": ["Our DFT code projects the states on free atoms' orbitals, made orthogonal by Löwdin's method, and our own script averages over energy, so counts and shares are approximate.", "A shell's centre is the mean energy of the middle 80% of its filled states, over all its element's atoms, and its marks are the means around their 10% and 90% points. Its count includes its share of the bonds, so a formally empty shell has one too.", "What a shell has below the lowest energy that is counted, as in the 2s bands of N, O and F, is left out, so its count can be short.", "Energies are from the valence-band top, and states are counted down to −12 eV. A shell may have gaps between its marks, so its centre is a mean and needn't be a level. Weight in a distant band can pull a mark far out, and the centre too.", "The shares of the highest filled and the lowest empty state are means over any states that are degenerate with them. Those within 0.3 eV can differ, since a flatter band nearby can outweigh that state.", "The d shells of La and Y are wide enough to take in part of the neighbours' states, so their weight in the filled states can be too high.", "The f shell of La is empty in the free atom, so its count is mixed in from other states, and its weight in the filled states depends much on the projection.", "r²SCAN puts the empty f levels of La too low, so their share of the lowest empty states can be too high.", "The remaining notes are on the crystal's structure and ground state.", "The gap in r²SCAN is typically 20 to 30% too narrow, by our tests."], "caution": "Some of these results are doubtful; see the notes after them.", "values": {"filled_shells": {"La 5d": {"electrons_per_atom": 1.2, "centre_eV": -1.81, "lower_mark_eV": -2.5, "upper_mark_eV": -0.8}, "La 4f": {"electrons_per_atom": 0.2, "centre_eV": -0.97, "lower_mark_eV": -2.0, "upper_mark_eV": -0.3}, "Y 4d": {"electrons_per_atom": 1.1, "centre_eV": -1.79, "lower_mark_eV": -2.4, "upper_mark_eV": -0.8}, "O 2p": {"electrons_per_atom": 4.8, "centre_eV": -1.31, "lower_mark_eV": -2.3, "upper_mark_eV": -0.4}}, "shares_within_0.3_eV_of_the_valence_band_top_percent": {"O 2p": 89, "La 4f": 3, "La 5d": 1, "Y 4d": 1, "the rest": 6}, "shares_within_0.3_eV_of_the_conduction_band_bottom_percent": {"La 5d": 24, "La 4f": 12, "O 2p": 9, "Y 4d": 8, "the rest": 46}, "shares_of_the_highest_filled_state_percent": {"O 2p": 90, "La 4f": 2, "La 5d": 1, "the rest": 7}, "shares_of_the_lowest_empty_state_percent": {"La 5d": 21, "La 4f": 11, "Y 4d": 8, "O 2p": 7, "the rest": 53}}, "structure": {"cell": {"a": 15.718, "b": 11.13, "c": 11.132, "beta": 134.73}, "sites": [["La", "2a", 0, 0, 0], ["La", "2a", 0, 0.4984, 0], ["La", "2b", 0, 0.937, 0.5], ["La", "4c", 0.2164, 0.4661, 0.4687], ["La", "4c", 0.22, 0.9683, 0.9707], ["La", "4c", 0.2474, 0.7151, 0.7157], ["La", "4c", 0.2494, 0.2198, 0.779], ["Y", "2b", 0, 0.4321, 0.5], ["Y", "4c", 0.0005, 0.2191, 0.7487], ["Y", "4c", 0.0018, 0.7154, 0.7498], ["O", "4c", 0.0895, 0.5838, 0.4798], ["O", "4c", 0.0953, 0.8442, 0.9792], ["O", "4c", 0.0965, 0.0921, 0.7115], ["O", "4c", 0.0962, 0.3439, 0.2123], ["O", "4c", 0.1237, 0.3587, 0.7713], ["O", "4c", 0.1267, 0.0831, 0.2828], ["O", "4c", 0.1263, 0.8492, 0.4712], ["O", "4c", 0.1269, 0.5836, 0.974], ["O", "4c", 0.1284, 0.3151, 0.5094], ["O", "4c", 0.1344, 0.1244, 0.0101], ["O", "4c", 0.1348, 0.6225, 0.2612], ["O", "4c", 0.1353, 0.8141, 0.7584]], "relaxed_in": "r²SCAN", "starting_structure": "a guess, made by putting other elements into another crystal's structure, and relaxing or resizing it with learned potentials"}, "ground_state": {"method": "r²SCAN", "program": "our DFT code", "energy_above_hull_meV_per_atom": 26, "magnetic_order": "none"}, "notes_on_the_results": {"notes": ["The rest of the states lies in shells that aren't named, such as most elements' outer s, or in no orbital, as between the atoms. At the conduction-band bottom it is so large that the named shells are a poor description. Most metals' empty p shells aren't projected on, so their neighbours' counts and shares take in part of that weight."]}, "run_times": {"this_property": ["Our DFT code, r²SCAN single point with density of states (40 atoms, 4×4×4 k-mesh, 7×7×7 k-mesh for the density of states): 4.5 min on 16 vCPUs (AMD EPYC)."]}}